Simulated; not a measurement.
{"formula": "Hf4GeAs3", "space_group": "P-3m1", "property": "Bader charges", "method": {"name": "r²SCAN, with Bader's analysis of the density", "program": "our DFT code", "known_error": "In our tests on over 100 crystals, our DFT code's and VASP's mean charges of an element differed by 0.01 e in the median, and by about 0.3 e at most, in perchlorates, where our DFT code's match a calculation with all the electrons."}, "notes": ["Sites are numbered by element in the order of the structure's list, and are given only where an element's atoms differ by 0.05 e or more.", "A Bader charge is not an oxidation state: in a salt it's usually smaller, and in an alloy it also counts how the atoms share the space.", "Our own script averages the atoms' charges, and gives any maximum of the density on a bond between two like atoms of a non-metal or metalloid to those atoms.", "Electrons between the atoms, as in an electride, count as an atom's unless the density has a maximum there.", "The values leave out spin–orbit coupling."], "structure": {"cell": {"a": 3.796, "c": 12.735}, "sites": [["Hf", "2d", "1/3", "2/3", 0.1186], ["Hf", "2d", "1/3", "2/3", 0.3824], ["Ge", "1a", 0, 0, 0], ["As", "1b", 0, 0, 0.5], ["As", "2d", "1/3", "2/3", 0.7495]], "relaxed_in": "r²SCAN", "starting_structure": "a guess, made by putting other elements into another crystal's structure, and relaxing or resizing it with learned potentials"}, "values": {"mean_charges_e": {"Hf": 1.68, "Ge": -1.79, "As": -1.64}, "charges_of_unlike_sites_e": {"As1": -1.8, "As2": -1.56}, "mean_basin_volumes_Å3": {"Hf": 14.3, "Ge": 24.9, "As": 25.6}}, "ground_state": {"method": "r²SCAN", "program": "our DFT code", "energy_above_hull_meV_per_atom": 0, "magnetic_order": "none"}, "run_times": {"this_property": ["Our DFT code, r²SCAN single point with Bader charges (8 atoms, 676 k-points): 35 s on 4 vCPUs (AMD EPYC)."]}}